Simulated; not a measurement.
{"capacitor": "A film of polar (Pca2₁) HfO₂ (001), 8 cation planes thick, at the polar bulk's lattice, between Rh(110) electrodes, polarised upwards, with one O moved from the film's outermost layer into the electrode at the bottom face", "model": "It's a periodic stack at 0 K, which starts as one domain with abrupt, coherent interfaces, though the search may move their outermost anions. One slab of the electrode joins the film's top to the next image's bottom, which shorts the capacitor. The cell's area is 78.5 Å², each plane has 6 of the film's cations, and the electrodes are strained onto it. Unless a change is named, the film starts stoichiometric, with each face ending in half of a plane of O, one for each outermost cation. Polarisation is counted from the cubic fluorite's, with every O kept between its two planes of cations.", "method": "Plane-wave PAW DFT in VASP 6.6.1 at 520 eV, with 2 irreducible k-points, Gaussian smearing of 0.15 eV and no spin. For each face the learned potential PET-MAD proposed structures, from a basin-hopping search of the registry and the outermost atoms' places, at one orientation of the electrode. Where it found several low ones, they were ranked by three DFT steps each, in a film of 6 cation planes whose middle was held as in the bulk. The whole stack's atoms and its third cell vector were then relaxed in r²SCAN+rVV10, with PET-MAD proposing the steps. Every other method is a single point on that structure. In that relaxed stack PET-MAD tried 18 anions to take and 24 places for the atom. After three DFT steps its best starts had 0.00 eV and 0.00 eV over the one that was relaxed in r²SCAN+rVV10, as a neutral cell. The defect repeats every 79 Å² (1.3×10¹⁴ cm⁻²), with its nearest image 5.2 Å away. A defect can trade electrons with the electrodes, and a charged one is then a sheet of charge, which can cost more than a dilute one would. No atom enters or leaves the cell. Where atoms took each other's sites, the defect is given where it ended. The emptied site is carried with the cation planes beside it. The bands' shifts are those of the electrostatic potential at the cations. A barrier is the distance from the Fermi level to the film's band edge, extrapolated to its outermost cations along the straight line of the electrostatic potential at its middle's atoms, whose slope is the field. In a polar (001) fluorite that line is fitted with a tail from each face, which falls to 31% a plane, so its field is the one that the middle would have without the faces' distortions. r²SCAN+rVV10's edges are those of a crystal that repeats the film's middle, on a Γ-centred mesh and without spin–orbit coupling. A layer's offset is null where it lacks a fifth or more of the bulk's anions. The outermost layer has the O on both sides of the outermost cations.", "known_errors": "Against measurements of which electrode takes more oxygen from Hf₀.₅Zr₀.₅O₂, three of four pairs are in the right order, which just misses our mark. TiN rightly comes before RuO₂, Mo and Pt, but W wrongly comes after Pt, by 0.3 eV (9%). Faces of nearly the same energy can have very different barriers, and the search can miss a lower one. Between HfO₂, Hf₀.₅Zr₀.₅O₂ and ZrO₂ on one electrode, beyond the usual shift between those films, 30% of the barriers differed by over 0.25 eV (14% of their mean), and the worst by 2.5 eV, which can reverse the change on switching. So such a difference may come from the face that was found, and not from the film or electrode.", "numerical_checks": "The relaxation took 4 DFT points, and left a largest force of 0.026 eV/Å. A single point with spin ended with no moment over 0.05 µB.", "the_film's_bulk": {"lattice": "stress-free", "atoms_in_its_cell": 12, "that_cell's_r²SCAN+rVV10_edges_A": [5.221, 5.012, 5.035], "angles_deg": [90.0, 90.0, 90.0], "gaps_eV": {"r²SCAN+rVV10": 4.95, "PBEsol": 4.36, "LDA": 4.28, "RPBE": 4.54, "TASK": 5.82, "HSE06": 6.12}, "the_polar_phase's_r²SCAN+rVV10_polarisation_across_the_film_uC_per_cm2": 54.8, "its_PBEsol_optical_permittivity": 5.0}, "the_electrodes": {"crystal": "fcc Rh", "face": "Rh(110)", "r²SCAN+rVV10_bulk_a_b_c_A": [3.795, 3.795, 3.795], "principal_strains_to_fit_the_film_percent": [-1.0, -2.7], "atomic_planes": 7, "atoms_in_its_first_plane": {"Rh": 8}}, "energy_to_make_it_eV": {"r²SCAN+rVV10": 3.11, "PBEsol": 2.88, "LDA": 2.78, "RPBE": 3.07, "the_methods_agree_in_sign": "yes", "PBEsol_on_a_finer_k-mesh": 2.84}, "without_the_defect": {"outcome": "It stays polar, with 106% of the bulk's polarisation across its middle.", "r²SCAN+rVV10_barriers_at_the_bottom_and_top_eV": {"for_electrons": [2.59, 3.0], "for_holes": [2.39, 1.98]}, "r²SCAN+rVV10_upward_field_MV_per_cm": 2.4}, "r²SCAN+rVV10_surroundings": {"the_emptied_site": {"height_above_the_bottom_cation_plane_A": -1.41, "its_nearest_atoms_before_A": "Hf 2.13; Rh 2.15; Rh 2.17; Hf 2.19; O 2.60; O 2.61; O 2.61; O 2.94", "and_after_A": "Rh 2.02; Hf 2.29; Hf 2.32; Rh 2.44; O 2.44; O 2.53; O 2.71; O 2.95"}, "the_moved_or_added_atom": {"height_above_the_bottom_cation_plane_A": -3.59, "its_nearest_atoms_A": "Rh 1.89; Rh 1.93; Rh 1.94; Rh 2.12; Rh 2.89; Rh 2.91", "Bader_charge_e": -0.83, "depth_past_the_electrode's_first_plane_of_metal_A": 0.74}, "electrons_that_the_electrode's_own_atoms_gain_at_the_bottom_and_top_by_Bader": [-0.11, 0.05], "cation_planes_from_the_bottom": {"height_A": [0.0, 2.49, 5.01, 7.52, 10.03, 12.54, 15.03, 17.43], "cations'_offset_above_their_layer's_anions_A": [null, 0.3, 0.31, 0.31, 0.32, 0.32, 0.34, null], "that_offset_in_the_bulk_A": [0.29, 0.29, 0.29, 0.29, 0.29, 0.29, 0.29, 0.29], "states_at_the_Fermi_level_per_eV_and_cation": [0.065, 0.0049, 0.00028, 2e-05, 3.6e-05, 0.00043, 0.0056, 0.099], "cations'_mean_Bader_charge_e": [2.54, 2.65, 2.65, 2.65, 2.66, 2.66, 2.65, 2.43], "that_offset_without_the_defect_A": [null, 0.3, 0.31, 0.3, 0.31, 0.31, 0.33, null], "the_defect's_shift_of_the_bands_against_the_Fermi_level_eV": [-0.15, -0.17, -0.15, -0.12, -0.09, -0.06, -0.03, -0.01]}}, "r²SCAN+rVV10_structure": {"formula": "O96Hf48Rh56", "cell_A": [[5.221, 0.0, 0.0], [0.0, 15.035, 0.0], [-1.813, 5.372, 30.709]], "only_these_atoms_are_printed": "those within 4.5 Å of the defect", "the_emptied_site_x_y_z_A": [3.71, 13.94, -1.41], "atoms_x_y_z_A": "Rh 5.03 13.55 -6.99; Rh 2.42 13.54 -6.99; Rh 2.42 9.81 -6.98; Rh 5.02 9.80 -6.97; Rh 1.12 7.90 -5.62; Rh 3.72 7.92 -5.61; Rh 3.71 11.69 -5.58; Rh 1.11 11.71 -5.57; Rh 5.00 13.65 -4.27; Rh 2.42 13.63 -4.27; Rh 4.95 9.76 -4.19; Rh 2.49 9.74 -4.19; O 1.12 10.96 -3.59; Rh 3.73 7.83 -2.98; Rh 1.11 7.79 -2.94; Rh 1.13 0.43 -2.84; Rh 3.75 0.35 -2.82; Rh 3.72 11.91 -2.76; Rh 1.11 12.40 -2.37; O 1.19 14.09 -1.25; O 1.11 8.87 -1.24; O 3.74 8.80 -1.22; Hf 5.05 9.93 -0.08; Hf 5.12 0.15 -0.05; Hf 2.38 12.70 -0.02; Hf 2.47 2.89 0.05; O 3.32 1.08 0.54; O 0.73 11.72 0.62; O 3.34 11.06 0.63; O 0.73 1.77 0.68; O 4.01 13.73 1.00; O 1.37 14.14 1.21; Hf 2.78 0.10 2.41; Hf 0.15 12.77 2.42"}, "notes_on_the_results": {"doubts": ["At one face or both, the electrode's atoms moved by a median of up to 0.4 Å against the film, so the energy includes its sliding or rearranging."]}, "run_times": ["r²SCAN+rVV10 relaxation of the film's bulk crystal in VASP (12 atoms): 678 s on 32 vCPUs (AMD EPYC).", "r²SCAN+rVV10, PBEsol, LDA, RPBE, TASK band edges of the film's bulk crystal in VASP (12 atoms): 100 s on 32 vCPUs (AMD EPYC).", "HSE06 band edges of the film's bulk crystal in VASP (12 atoms): 1,671 s on 32 vCPUs (AMD EPYC).", "r²SCAN+rVV10 Berry phases and PBEsol optical permittivity of the film's bulk crystal in VASP (12 atoms): 1,045 s on 32 vCPUs (AMD EPYC).", "r²SCAN+rVV10 relaxation of an electrode's bulk crystal in VASP (4 atoms): 387 s on 16 vCPUs (AMD EPYC).", "search for an interface's structure with the learned potential PET-MAD, 2 runs (128 atoms): 622 to 1,002 s each on 32 vCPUs (AMD EPYC, Intel Xeon).", "first relaxation of a capacitor with the learned potential PET-MAD, 8 runs (164 to 200 atoms): 17 to 25 s each on 8 vCPUs (AMD EPYC, Intel Xeon).", "r²SCAN+rVV10 relaxation of a capacitor in VASP, with steps from PET-MAD, 10 runs (164 to 200 atoms): 2,304 to 5,124 s each on 32 vCPUs (AMD EPYC, Intel Xeon).", "search for a defect's site with the learned potential PET-MAD (200 atoms): 432 s on 32 vCPUs (AMD EPYC).", "r²SCAN+rVV10 single point of a capacitor in VASP, with Bader charges by critic2, 2 runs (200 atoms): 1,448 to 1,957 s each on 32 vCPUs (AMD EPYC).", "PBEsol, LDA, RPBE single points of a capacitor in VASP, 2 runs (200 atoms): 2,207 to 3,777 s each on 32 vCPUs (AMD EPYC).", "PBEsol single point of a capacitor in VASP, 2 runs (200 atoms): 2,215 to 2,484 s each on 32 vCPUs (AMD EPYC).", "r²SCAN+rVV10 single point of a capacitor with spin in VASP, 2 runs (200 atoms): 4,333 to 11,007 s each on 32 vCPUs (AMD EPYC, Intel Xeon).", "TASK single point of a capacitor in VASP (200 atoms): 1,593 s on 32 vCPUs (AMD EPYC).", "r²SCAN+rVV10 band edges and Berry phase of a crystal that repeats the film's middle in VASP (12 atoms): 87 s on 32 vCPUs (AMD EPYC)."]}